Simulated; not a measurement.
{"formula": "Ba7Zr(BO3)6", "space_group": "R-3", "property": "lattice thermal conductivity", "of": {"temperature_K": 300}, "method": {"name": "the phonons' Boltzmann equation with three-phonon, four-phonon and isotope scattering, and wave-like tunnelling between branches, on forces from r²SCAN", "program": "The DFT code, phono3py 4.13 and FourPhonon 1.3, with our own scripts for the force constants", "known_error": "In our test of r²SCAN near 300 K on 44 crystals that are bonded in three dimensions, it lay typically 13% above single crystals' measured values and 50% above polycrystals', and one in ten was off by a factor of 2."}, "notes": ["The crystal is taken as perfectly ordered, and any mixing of its elements on one kind of site, as in a solid solution, would usually lower the conductivity, and greatly if their masses differ widely.", "The conductivity is a mean over directions, for the perfect lattice as it is at 0 K, whether or not that survives to this temperature.", "The force constants were fitted to the forces in 48 randomly displaced supercells, with Born charges found by perturbation theory with r²SCAN.", "The strongest bonds set the cubic forces' share, which says little of a loosely held atom.", "The carriers' medians are weighted by the heat that each mode carries, and that of the free path needn't be the product of the other two. These medians follow whichever modes still carry the heat, so more scattering can raise them.", "Branches are counted from the lowest at each wavevector.", "The phonons' mesh has 135 wavevectors, and a listed mode's share of the heat is that of all its equivalent wavevectors together. The modes nearest Γ also stand for the longer waves that the mesh misses, so their shares, and those of the lowest frequencies, depend on the mesh. The four-phonon rates are sampled at random, so the lifetime and share of a mode that is scattered mostly that way can be far off.", "Tunnelling between branches is in the conductivity, and is left out of the shares of the heat and of the medians.", "An element's sites are numbered in the order in which the structure lists them.", "Wavevectors q are in the reciprocal axes of the conventional cell.", "The remaining notes are on the crystal's structure and ground state.", "The gap in r²SCAN is typically 20 to 30% too narrow, by our tests."], "values": {"conductivity_W_per_m_K": 1.0, "conductivity_by_axis_W_per_m_K": {"a": 0.95, "b": 0.95, "c": 1.1}, "isotopically_pure_conductivity_W_per_m_K": 1.0, "conductivity_in_100_nm_grains_W_per_m_K": 0.9, "conductivity_by_axis_within_one_100_nm_grain_W_per_m_K": {"a": 0.85, "b": 0.85, "c": 1.0}, "frequency_below_which_heat_is_carried_in_100_nm_grains_cm-1": {"50%": 39, "90%": 196}, "percent_of_heat_by_the_lowest_three_branches_in_100_nm_grains": 64, "lattice_thermal_diffusivity_mm2_per_s": 0.53, "isochoric_heat_capacity_MJ_per_m3_K": 1.92, "heat_carriers": {"median_free_path_nm": 12, "median_speed_km_per_s": 2.0, "median_lifetime_ps": 6.7, "percent_of_heat_capacity_that_carries_half_the_heat": 0.57}, "frequency_below_which_heat_is_carried_cm-1": {"50%": 36, "90%": 154}, "percent_of_heat_by_frequency_cm-1": {"0 to 50": 69, "50 to 100": 17, "100 to 150": 4, "150 to 200": 2, "200 to 250": 2, "250 to 300": 2, "over 300": 4}, "percent_of_heat_by_branch": {"1": 29, "2": 32, "3": 9, "4": 1, "5": 1, "6": 1, "7 to 96": 26}, "modes_that_carry_the_most_heat": [{"branch": 1, "at": "q = (1/3, 0, 0)", "equivalent_wavevectors": 6, "frequency_cm-1": 23, "speed_km_per_s": 2.3, "lifetime_ps": 14, "percent_of_heat": 8.0}, {"branch": 2, "at": "q = (0, 1/3, 1/5)", "equivalent_wavevectors": 6, "frequency_cm-1": 28, "speed_km_per_s": 2.1, "lifetime_ps": 20, "percent_of_heat": 8.0}, {"branch": 2, "at": "q = (1/3, 0, 0)", "equivalent_wavevectors": 6, "frequency_cm-1": 24, "speed_km_per_s": 2.4, "lifetime_ps": 12, "percent_of_heat": 7.6}, {"branch": 1, "at": "q = (0, 1/3, 1/5)", "equivalent_wavevectors": 6, "frequency_cm-1": 27, "speed_km_per_s": 2.0, "lifetime_ps": 15, "percent_of_heat": 5.5}, {"branch": 1, "at": "q = (1/3, 0, 1/5)", "equivalent_wavevectors": 6, "frequency_cm-1": 27, "speed_km_per_s": 2.1, "lifetime_ps": 11, "percent_of_heat": 4.4}, {"branch": 1, "at": "q = (0, 0, 1/5)", "equivalent_wavevectors": 2, "frequency_cm-1": 18, "speed_km_per_s": 2.4, "lifetime_ps": 25, "percent_of_heat": 3.7}, {"branch": 2, "at": "q = (0, 0, 1/5)", "equivalent_wavevectors": 2, "frequency_cm-1": 18, "speed_km_per_s": 2.4, "lifetime_ps": 25, "percent_of_heat": 3.7}, {"branch": 3, "at": "q = (1/3, 0, 0)", "equivalent_wavevectors": 6, "frequency_cm-1": 37, "speed_km_per_s": 2.9, "lifetime_ps": 3.7, "percent_of_heat": 3.4}], "heat_capacity_weighted_anharmonic_linewidth_percent_of_frequency": 3.8, "cubic_forces_at_classical_thermal_displacements_percent_of_harmonic": 14, "four_phonon_percent_of_heat_carrying_phonons_scattering": 16, "tunnelling_percent_of_conductivity": 33}, "structure": {"cell": {"a": 13.146, "c": 9.697}, "sites": [["Ba", "3a", 0, 0, 0], ["Ba", "18f", 0.0396, 0.4667, 0.309], ["Zr", "3b", 0, 0, 0.5], ["B", "18f", 0.0583, 0.1952, 0.248], ["O", "18f", -0.0032, 0.7459, 0.7961], ["O", "18f", 0.0382, 0.1495, 0.3839], ["O", "18f", 0.0443, 0.8656, 0.1677]], "relaxed_in": "r²SCAN", "starting_structure": "a guess, made by putting other elements into another crystal's structure, and relaxing or resizing it with learned potentials"}, "ground_state": {"method": "r²SCAN", "program": "dft", "energy_above_hull_meV_per_atom": 0, "magnetic_order": "none"}, "notes_on_the_results": {"notes": ["The conductivity would be 14% higher without four-phonon scattering, and unchanged in the relaxation-time approximation.", "Our own correction for the longest sound waves, which phono3py's mesh samples poorly, gives 13% of the conductivity.", "The grains' walls are taken to scatter every phonon. The conductivity in grains includes 0.33 W/(m K) of tunnelling, which was calculated again with the walls' scattering added to the modes' widths. The values by axis within one grain include tunnelling.", "Tunnelling isn't calculated again for the mean values without four-phonon scattering and with one isotope of each element, but is held at 0.33 W/(m K).", "By the fitted force constants, the lowest optical mode at Γ is 56 cm⁻¹, moving the atoms mostly perpendicular to c, with 85% of its kinetic energy on Ba (85% on Ba2) and 14% on O; and the lowest mode of the waves that double the cell, at q = (1/2, 0, 1/2), is 42 cm⁻¹, with 74% of its kinetic energy on Ba (74% on Ba2) and 15% on O. A mode can be low because its atoms are heavy, so these shares needn't show which atom is held most loosely.", "A separate calculation of its harmonic spectrum, by frozen waves, found no imaginary mode at its own wavevectors."]}, "run_times": {"this_property": ["Drawing of randomly displaced supercells: 4 s on 4 vCPUs (AMD EPYC).", "r²SCAN single point, 52 runs: from 5 s (96 atoms, 2 k-points) to 33 s (160 atoms, 4 k-points) on 16 vCPUs (AMD EPYC), summing to 16 min.", "r²SCAN DFPT permittivity and Born charges with their ground state (32 atoms, 3×3×3 k-mesh, further k-points of its own for the field's response): 20 s on 16 vCPUs (AMD EPYC).", "phono3py and FourPhonon, phonon Boltzmann transport with three-phonon scattering and randomly sampled four-phonon processes, after a fit of force constants to given forces (32 atoms, 135 three-phonon q-points): 4.7 min on 16 vCPUs (Intel Xeon).", "Together these used 5.6 vCPU-hours."]}}